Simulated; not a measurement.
{"subject": "Diffusion of Nb along the coincidence interface of Mo(110) with Ti-terminated TiN(111)", "series": ["Solutes and the host's own atoms diffusing along the coincidence interface of Mo(110) with Ti-terminated TiN(111), in which the moving element changes", "Diffusion of Nb along interfaces of Mo (bcc), in which the liner or cap changes"], "method": "Plane-wave PAW r²SCAN, at a cutoff of 510 eV, with no spin–orbit coupling, zero-point energy, tunnelling or entropy. The periodic cell has 175 sites and one defect, 7.7 Å from its images. Its size is fixed, as are the atoms at its second interface, 13.5 Å away through the Mo and 9.6 Å on the other side. The perfect crystal's cell has 128 sites, and meshes that are about as dense. A learned potential proposed the defect's forms and the hops between them, some of several atoms at once, from 4.5 Å into the Mo, where heights are negative, to 1.0 Å beyond the interface. The guest wasn't tried on the sites of the TiN or inside that, where it may lie lower. An optimiser of ours then relaxed on r²SCAN's forces the forms that might be lowest, and the forms and saddles of the lowest routes, aiming at 0.03 eV/Å, on 4 k-points and with a Gaussian smearing of 0.25 eV. Those runs had no spin. Hops in which atoms pass from site to site in a ring round the cell were left out. Each relaxed hop was traced from end to end, in steps that move no atom by more than about 1 Å, so a short one may have no points but its ends and its top. No frequencies were calculated. Each energy is a single point on 24 k-points, with a search for lower electronic states, extrapolated from a smearing of 0.15 eV. There the program solves a few k-points and interpolates to the rest, and the search's trials take a coarser mesh. The other methods are such single points on r²SCAN's deciding structures, on 24 k-points, scaled to their own volume of Mo: PBEsol (480 eV, lengths × 0.9932) and RPBE (480 eV, lengths × 1.008). Lengths, charges and moments are r²SCAN's. A route is a chain of hops that carries Nb on without end, at least partly along the named direction, and its migration barrier is its highest point over that defect's lowest form. A guest and its vacancy or extra atom travel together, within about half the cell's width, so routes on which they part are left out. Each activation energy counts from the lowest state in its own cell, so where the interface binds the mover it can have a higher one than the crystal and still carry more. An activation energy adds the cost of forming that defect from the lowest state of Nb in the same cell, with the host's atoms taken from or given to the perfect crystal.", "known_errors": "In random cases without a gap, a second search, twice as hard and on another potential, changed the easiest direction's value by 0.03 eV on average (2% of the mean value), and by over 0.1 eV in 4 of 32, and the other direction's by 0.02 eV on average (1% of the mean value), and by over 0.1 eV in 3 of 32. In tests, mostly of metals' grain boundaries, a new search in a cell of about twice the area changed the easiest direction's value by 0.15 eV on average (8% of the mean value), and by over 0.1 eV in 7 of 12, and the other direction's by 0.13 eV on average (6% of the mean value), and by over 0.1 eV in 3 of 11. One ordered boundary or interface at 0 K isn't a real one, which is more disordered and has many routes.", "lab_check": "This sort missed its lab check, of activation energies along wires' interfaces. Differences between liners or caps were off by 0.39 eV, or 128% of their measured size. Real liners and caps are often amorphous, and ours are crystals.", "clean_interface": {"method": "r²SCAN", "surface_cells_of_wire_and_partner": [14, 13], "angle_between_their_shortest_lattice_vectors_deg": 0.8, "wire_strain_percent": 0, "partner_principal_strains_percent": [0.2, -2.7], "wire_thickness_A": 13.5, "partner_thickness_A": 9.7, "wire_atoms_in_a_full_layer": 14, "wire_atoms_added_at_the_interface": 0, "wires_outer_layers": [{"atoms": 14, "spacing_from_the_partners_first_layer_A": 2.35}], "pairs_across_the_interface": {"Mo-N": {"shortest_A": 3.59}, "Mo-Ti": {"shortest_A": 2.71, "within_3.77_A": {"pairs_per_nm2": 51.9, "mean_A": 3.07}}}, "work_of_separation_J_m2": 5.09, "work_of_parting_one_layer_within_the_wire_J_m2": 6.05, "found_by": "learned potentials' searches over translations and the number of the wire's atoms, with the lowest forms relaxed in r²SCAN. The orientation and termination were chosen, and the interface was kept sharp."}, "in_the_perfect_crystal": [{"defect": "Nb on a site", "searched": {"PET-MAD": {"starts": 5, "forms": 1}, "r²SCAN": {"forms": 1}}, "forms": [{"form": "A", "Nb": {"neighbours_A": {"Mo": [2.75, 2.75, 2.75, 2.75, 2.75, 2.75, 2.75, 2.75, 3.16, 3.16, 3.16, 3.16, 3.16, 3.16]}, "next_atom_beyond_those_A": 4.46, "Voronoi_volume_A3": 15.9, "from_the_nearest_Mo_site_A": 0.0, "Bader_charge_e": 0.69}, "over_the_lowest_form_eV": {"r²SCAN": 0.0}}], "lowest_form_over_the_lowest_state_of_Nb_here_eV": {"r²SCAN": 0.0, "PBEsol": 0.0, "RPBE": 0.0}}, {"defect": "Nb in place of Mo, with one Mo vacancy", "searched": {"PET-MAD": {"starts": 25, "forms": 5, "paths": 16}, "r²SCAN": {"forms": 5, "paths": 3, "further_tops_looked_at": 1}}, "forms": [{"form": "A", "Nb": {"neighbours_A": {"Mo": [2.74, 2.74, 2.74, 2.74, 2.75, 2.75, 2.75, 2.75, 3.16, 3.16, 3.16, 3.16, 3.19, 3.19]}, "next_atom_beyond_those_A": 4.46, "Voronoi_volume_A3": 15.9, "from_the_nearest_Mo_site_A": 0.0, "Bader_charge_e": 0.67}, "emptiest_Mo_site_before_it_was_emptied": {"neighbours_A": {"Mo": [2.73, 2.73, 2.73, 2.73, 2.73, 2.73, 2.73, 2.73, 3.15, 3.15, 3.15, 3.15, 3.15, 3.15]}, "next_atom_beyond_those_A": 4.46, "Voronoi_volume_A3": 15.6}, "nearest_atom_to_that_site_now_A": 2.71, "Nb_to_that_A": 6.3, "over_the_lowest_form_eV": {"r²SCAN": 0.0}}, {"form": "B", "Nb": {"neighbours_A": {"Mo": [2.74, 2.75, 2.75, 2.75, 2.75, 2.75, 2.75, 2.77, 3.16, 3.16, 3.16, 3.16, 3.16, 3.17]}, "next_atom_beyond_those_A": 4.46, "Voronoi_volume_A3": 16.0, "from_the_nearest_Mo_site_A": 0.0, "Bader_charge_e": 0.69}, "emptiest_Mo_site_before_it_was_emptied": {"neighbours_A": {"Mo": [2.73, 2.73, 2.73, 2.73, 2.73, 2.73, 2.73, 2.73, 3.15, 3.15, 3.15, 3.15, 3.15, 3.15]}, "next_atom_beyond_those_A": 4.46, "Voronoi_volume_A3": 15.6}, "nearest_atom_to_that_site_now_A": 2.7, "Nb_to_that_A": 5.22, "over_the_lowest_form_eV": {"r²SCAN": 0.01}}, {"form": "C", "Nb": {"neighbours_A": {"Mo": [2.75, 2.75, 2.75, 2.75, 2.75, 2.75, 2.75, 2.75, 3.15, 3.15, 3.15, 3.15, 3.17, 3.17]}, "next_atom_beyond_those_A": 4.45, "Voronoi_volume_A3": 15.9, "from_the_nearest_Mo_site_A": 0.01, "Bader_charge_e": 0.69}, "emptiest_Mo_site_before_it_was_emptied": {"neighbours_A": {"Mo": [2.73, 2.73, 2.73, 2.73, 2.73, 2.73, 2.73, 2.73, 3.15, 3.15, 3.15, 3.15, 3.15, 3.15]}, "next_atom_beyond_those_A": 4.46, "Voronoi_volume_A3": 15.6}, "nearest_atom_to_that_site_now_A": 2.7, "Nb_to_that_A": 4.44, "over_the_lowest_form_eV": {"r²SCAN": 0.02}}, {"form": "D", "Nb": {"neighbours_A": {"Mo": [2.72, 2.72, 2.72, 2.76, 2.77, 2.77, 2.82, 3.11, 3.11, 3.11, 3.2, 3.2, 3.2]}, "next_atom_beyond_those_A": 4.36, "Voronoi_volume_A3": 17.7, "from_the_nearest_Mo_site_A": 0.09, "Bader_charge_e": 0.72}, "emptiest_Mo_site_before_it_was_emptied": {"neighbours_A": {"Mo": [2.73, 2.73, 2.73, 2.73, 2.73, 2.73, 2.73, 2.73, 3.15, 3.15, 3.15, 3.15, 3.15, 3.15]}, "next_atom_beyond_those_A": 4.46, "Voronoi_volume_A3": 15.6}, "nearest_atom_to_that_site_now_A": 2.64, "Nb_to_that_A": 2.64, "over_the_lowest_form_eV": {"r²SCAN": 0.03}}], "lowest_form_over_the_lowest_state_of_Nb_here_eV": {"r²SCAN": 3.05, "PBEsol": 2.97, "RPBE": 2.75}, "main_hops": [{"hop": 1, "between_forms": ["D", "D"], "atoms_that_move_A": [["Nb", 2.55]], "Nb_at_the_top": {"neighbours_A": {"Mo": [2.69, 2.69, 2.69, 2.7, 2.7, 2.7]}, "next_atom_beyond_those_A": 3.38, "Voronoi_volume_A3": 19.8, "Bader_charge_e": 0.71}, "top_over_its_two_ends_eV": {"r²SCAN": [1.14, 1.14]}, "top_over_the_lowest_form_eV": {"r²SCAN": 1.17}}, {"hop": 2, "between_forms": ["D", "C"], "atoms_that_move_A": [["Mo", 2.68]], "Mo_at_the_top": {"neighbours_A": {"Mo": [2.65, 2.66, 2.66, 2.71, 2.71, 2.71]}, "next_atom_beyond_those_A": 3.19, "Voronoi_volume_A3": 19.3, "Bader_charge_e": 0.1}, "top_over_its_two_ends_eV": {"r²SCAN": [1.36, 1.37]}, "top_over_the_lowest_form_eV": {"r²SCAN": 1.39}}], "lowest_route_in_any_direction": {"hops_in_a_repeat": 7, "repeat_A": 2.74, "highest_hop": 2, "migration_barrier_eV": {"r²SCAN": 1.39, "PBEsol": 1.29, "RPBE": 1.24}}}, {"defect": "Nb as an interstitial, or on a site beside an interstitial Mo atom", "not_calculated": "The learned potential put this defect's forms, and any routes that it found, over 1 eV above another's."}], "at_the_interface": [{"defect": "Nb on a site", "searched": {"PET-MAD": {"starts": 44, "forms": 28}, "r²SCAN": {"forms": 22}}, "forms": [{"form": "A", "Nb": {"height_A": -3.37, "neighbours_A": {"Mo": [2.7, 2.75, 2.75, 2.75, 2.75, 2.75, 2.75, 2.76, 3.15, 3.15, 3.16, 3.16, 3.17, 3.17]}, "next_atom_beyond_those_A": 4.4, "Voronoi_volume_A3": 15.9, "from_the_nearest_Mo_site_A": 0.01, "Bader_charge_e": 0.69}, "over_the_lowest_form_eV": {"r²SCAN": 0.0}}, {"form": "B", "Nb": {"height_A": -1.17, "neighbours_A": {"Mo": [2.74, 2.75, 2.76, 2.77, 2.78, 2.8], "Ti": [2.82, 2.85]}, "next_atom_beyond_those_A": 3.15, "Voronoi_volume_A3": 16.8, "from_the_nearest_Mo_site_A": 0.01, "Bader_charge_e": 0.28}, "over_the_lowest_form_eV": {"r²SCAN": 0.09}}], "lowest_form_over_the_lowest_state_of_Nb_here_eV": {"r²SCAN": 0.0, "PBEsol": 0.0, "RPBE": 0.0}}, {"defect": "Nb in place of Mo, with one Mo vacancy", "searched": {"PET-MAD": {"starts": 312, "forms": 311, "paths": 795}, "r²SCAN": {"forms": 28, "paths": 18, "further_tops_looked_at": 8}}, "forms": [{"form": "A", "Nb": {"height_A": -1.19, "neighbours_A": {"Mo": [2.7, 2.7, 2.81, 2.83, 2.9, 3.01, 3.14, 3.25], "Ti": [2.78, 2.92]}, "next_atom_beyond_those_A": 3.38, "Voronoi_volume_A3": 19.1, "from_the_nearest_Mo_site_A": 0.2, "Bader_charge_e": 0.23}, "emptiest_Mo_site_before_it_was_emptied": {"height_A": -1.21, "neighbours_A": {"Mo": [2.68, 2.68, 2.69, 2.71, 2.74, 2.75, 3.12, 3.14, 3.19, 3.22], "Ti": [2.73, 3.05, 3.12]}, "next_atom_beyond_those_A": 3.61, "Voronoi_volume_A3": 16.2}, "nearest_atom_to_that_site_now_A": 2.48, "Nb_to_that_A": 2.48, "over_the_lowest_form_eV": {"r²SCAN": 0.0}}, {"form": "B", "Nb": {"height_A": -3.33, "neighbours_A": {"Mo": [2.7, 2.72, 2.74, 2.76, 2.76, 2.76, 2.81, 3.07, 3.08, 3.14, 3.18, 3.19, 3.21]}, "next_atom_beyond_those_A": 4.32, "Voronoi_volume_A3": 17.5, "from_the_nearest_Mo_site_A": 0.09, "Bader_charge_e": 0.69}, "emptiest_Mo_site_before_it_was_emptied": {"height_A": -1.2, "neighbours_A": {"Mo": [2.66, 2.69, 2.71, 2.71, 2.73, 2.75, 3.13, 3.14, 3.15, 3.22], "Ti": [2.72, 3.0, 3.15]}, "next_atom_beyond_those_A": 3.6, "Voronoi_volume_A3": 16.1}, "nearest_atom_to_that_site_now_A": 2.56, "Nb_to_that_A": 2.68, "over_the_lowest_form_eV": {"r²SCAN": 0.02}}, {"form": "C", "Nb": {"height_A": -3.39, "neighbours_A": {"Mo": [2.73, 2.73, 2.74, 2.74, 2.74, 2.74, 2.76, 2.8, 3.1, 3.12, 3.14, 3.16, 3.16, 3.19]}, "next_atom_beyond_those_A": 4.41, "Voronoi_volume_A3": 15.9, "from_the_nearest_Mo_site_A": 0.03, "Bader_charge_e": 0.68}, "emptiest_Mo_site_before_it_was_emptied": {"height_A": -1.21, "neighbours_A": {"Mo": [2.68, 2.68, 2.69, 2.71, 2.74, 2.75, 3.12, 3.14, 3.19, 3.22], "Ti": [2.73, 3.05, 3.12]}, "next_atom_beyond_those_A": 3.61, "Voronoi_volume_A3": 16.2}, "nearest_atom_to_that_site_now_A": 2.58, "Nb_to_that_A": 4.42, "over_the_lowest_form_eV": {"r²SCAN": 0.03}}, {"form": "D", "Nb": {"height_A": -3.39, "neighbours_A": {"Mo": [2.68, 2.72, 2.74, 2.74, 2.78, 2.78, 2.83, 3.06, 3.1, 3.13, 3.17, 3.19, 3.2]}, "next_atom_beyond_those_A": 4.33, "Voronoi_volume_A3": 17.6, "from_the_nearest_Mo_site_A": 0.09, "Bader_charge_e": 0.71}, "emptiest_Mo_site_before_it_was_emptied": {"height_A": -3.43, "neighbours_A": {"Mo": [2.7, 2.71, 2.72, 2.72, 2.73, 2.73, 2.74, 2.78, 3.13, 3.13, 3.14, 3.15, 3.16, 3.16]}, "next_atom_beyond_those_A": 4.43, "Voronoi_volume_A3": 15.6}, "nearest_atom_to_that_site_now_A": 2.64, "Nb_to_that_A": 2.64, "over_the_lowest_form_eV": {"r²SCAN": 0.25}}, {"form": "E", "Nb": {"height_A": -3.42, "neighbours_A": {"Mo": [2.71, 2.72, 2.72, 2.73, 2.76, 2.81, 2.83, 3.09, 3.13, 3.14, 3.18, 3.19, 3.2]}, "next_atom_beyond_those_A": 4.33, "Voronoi_volume_A3": 17.7, "from_the_nearest_Mo_site_A": 0.11, "Bader_charge_e": 0.68}, "emptiest_Mo_site_before_it_was_emptied": {"height_A": -3.4, "neighbours_A": {"Mo": [2.68, 2.71, 2.73, 2.73, 2.73, 2.73, 2.73, 2.76, 3.12, 3.13, 3.14, 3.14, 3.15, 3.16]}, "next_atom_beyond_those_A": 4.39, "Voronoi_volume_A3": 15.6}, "nearest_atom_to_that_site_now_A": 2.64, "Nb_to_that_A": 2.64, "over_the_lowest_form_eV": {"r²SCAN": 0.38}}], "lowest_form_over_the_lowest_state_of_Nb_here_eV": {"r²SCAN": 2.83, "PBEsol": 2.83, "RPBE": 2.58}, "main_hops": [{"hop": 1, "between_forms": ["one that isn't listed", "one that isn't listed"], "atoms_that_move_A": [["Mo", 2.78]], "Mo_at_the_top": {"height_A": -2.59, "neighbours_A": {"Mo": [2.59, 2.62, 2.71, 2.73, 2.87, 3.07, 3.16, 3.24], "Nb": [2.69]}, "next_atom_beyond_those_A": 3.56, "Voronoi_volume_A3": 19.3, "Bader_charge_e": 0.04}, "top_over_the_lowest_form_eV": {"r²SCAN": 1.36}}, {"hop": 2, "between_forms": ["one that isn't listed", "one that isn't listed"], "atoms_that_move_A": [["Nb", 2.54]], "Nb_at_the_top": {"height_A": -3.37, "neighbours_A": {"Mo": [2.63, 2.67, 2.69, 2.71, 2.71, 2.72]}, "next_atom_beyond_those_A": 3.28, "Voronoi_volume_A3": 19.6, "Bader_charge_e": 0.69}, "top_over_the_lowest_form_eV": {"r²SCAN": 1.39}}, {"hop": 3, "between_forms": ["one that isn't listed", "D"], "atoms_that_move_A": [["Mo", 2.69]], "Mo_at_the_top": {"height_A": -2.63, "neighbours_A": {"Mo": [2.6, 2.62, 2.7, 2.73, 2.86, 3.05, 3.15, 3.2], "Nb": [2.68]}, "next_atom_beyond_those_A": 3.49, "Voronoi_volume_A3": 19.0, "Bader_charge_e": 0.02}, "top_over_the_lowest_form_eV": {"r²SCAN": 1.42}}, {"hop": 4, "between_forms": ["D", "E"], "atoms_that_move_A": [["Nb", 2.55]], "Nb_at_the_top": {"height_A": -3.39, "neighbours_A": {"Mo": [2.62, 2.68, 2.69, 2.69, 2.7, 2.71]}, "next_atom_beyond_those_A": 3.34, "Voronoi_volume_A3": 19.6, "Bader_charge_e": 0.69}, "top_over_its_two_ends_eV": {"r²SCAN": [1.19, 1.06]}, "top_over_the_lowest_form_eV": {"r²SCAN": 1.44}}], "lowest_route_along_[-111]": {"hops_in_a_repeat": 18, "repeat_A": {"[-111]": 7.28, "[1-12]": 2.57}, "highest_hop": 4, "migration_barrier_eV": {"r²SCAN": 1.44, "PBEsol": 1.35, "RPBE": 1.3}}, "lowest_route_along_[1-12]": {"hops_in_a_repeat": 18, "repeat_A": {"[-111]": 7.28, "[1-12]": 2.57}, "highest_hop": 4, "migration_barrier_eV": {"r²SCAN": 1.44, "PBEsol": 1.35, "RPBE": 1.3}}}, {"defect": "Nb as an interstitial, or on a site beside an interstitial Mo atom", "not_calculated": "The learned potential put this defect's forms, and any routes that it found, over 1 eV above another's."}], "result": {"in the perfect crystal": {"carried_in_r²SCAN_by": "Nb in place of Mo, with one Mo vacancy", "activation_energy_eV": {"r²SCAN": 4.44, "PBEsol": 4.26, "RPBE": 3.99}}, "along [-111]": {"carried_in_r²SCAN_by": "Nb in place of Mo, with one Mo vacancy", "activation_energy_eV": {"r²SCAN": 4.27, "PBEsol": 4.18, "RPBE": 3.89}}, "along [1-12]": {"carried_in_r²SCAN_by": "Nb in place of Mo, with one Mo vacancy", "activation_energy_eV": {"r²SCAN": 4.27, "PBEsol": 4.18, "RPBE": 3.89}}, "segregation_energy_eV_negative_if_bound": {"r²SCAN": 0.07, "PBEsol": 0.06, "RPBE": 0.08}, "easiest_top_over_the_lowest_state_in_the_perfect_crystal_eV": {"r²SCAN": 4.34, "PBEsol": 4.23, "RPBE": 3.96}, "easiest_direction_less_the_perfect_crystal_eV": {"r²SCAN": -0.17, "PBEsol": -0.09, "RPBE": -0.1}, "agreement": "The methods agree on the sign. In r²SCAN, PBEsol and RPBE the activation energy is lower along the interface. They span 0.08 eV, or 47% of the largest.", "with_the_segregation_energy_counted": {"about": "That difference plus the segregation energy is the change in the activation energy of the flux of Nb, while it's dilute and in equilibrium with the perfect crystal. A strongly bound one soon fills its sites, and then gains less.", "easiest_direction_less_the_perfect_crystal_eV": {"r²SCAN": -0.1, "PBEsol": -0.03, "RPBE": -0.03}, "agreement": "In r²SCAN that flux has a lower activation energy along the interface. In PBEsol and RPBE the difference is within 0.05 eV of zero. They span 0.07 eV, or 70% of the largest."}, "log10_rates": {"about": "The common logarithm of (kT/h) exp(−E/kT), per second, with that activation energy as E. The prefactor is assumed, and entropies and correlation are left out, so it may be off by a few powers of ten.", "at_100_C": {"easiest direction": {"r²SCAN": -44.8, "PBEsol": -43.6, "RPBE": -39.6, "spread": 5.2}, "perfect crystal": {"r²SCAN": -47.1, "PBEsol": -44.6, "RPBE": -41.0, "spread": 6.1}}, "at_400_C": {"easiest direction": {"r²SCAN": -18.8, "PBEsol": -18.1, "RPBE": -16.0, "spread": 2.8}, "perfect crystal": {"r²SCAN": -20.1, "PBEsol": -18.7, "RPBE": -16.7, "spread": 3.4}}}}, "structures": {"of": "Nb in place of Mo, with one Mo vacancy, at the interface, relaxed in r²SCAN", "cell_A": [[7.2762, 2.5725, 0.0], [-1.819, 12.8626, 0.0], [1.4082, 1.3979, 23.1221]], "interface_at_z_A": 11.56, "symbols": "N N N N N N N N N N N N N Ti Ti Ti Ti Ti Ti Ti Ti Ti Ti Ti Ti Ti Mo Mo Mo Mo Mo Mo Mo Mo Mo Mo Mo Mo Mo Mo Ti Ti Ti Ti Ti Ti Ti Ti Ti Ti Ti Ti Ti N N N N N N N N N N N N N Ti Ti Ti Ti Ti Ti Ti Ti Ti Ti Ti Ti Ti N N N N N N N N N N N N N Ti Ti Ti Ti Ti Ti Ti Ti Ti Ti Ti Ti Ti Mo Mo Mo Mo Mo Mo Mo Mo Mo Mo Mo Mo Mo Mo Mo Mo Mo Mo Mo Mo Mo Mo Mo Mo Mo Mo Mo Mo Mo Mo Mo Mo Mo Mo Mo Mo Mo Mo Mo Mo Mo Mo Mo Mo Mo Mo Mo Mo Mo Mo Mo Mo Mo Mo Mo Mo Mo Mo Mo Mo Mo Mo Mo Mo Mo Mo Mo Mo Nb", "lowest_form_A": [[0.02, 13.75, 18.85], [1.5, 11.16, 18.86], [6.19, 3.46, 18.85], [5.85, 13.73, 18.86], [7.36, 11.15, 18.87], [1.68, 6.02, 18.86], [2.94, 13.74, 18.85], [4.42, 11.15, 18.86], [5.99, 8.58, 18.86], [7.6, 6.03, 18.85], [3.03, 8.58, 18.87], [4.64, 6.02, 18.85], [3.26, 3.46, 18.85], [1.85, 2.61, 20.04], [1.47, 12.88, 20.05], [6.18, 5.19, 20.03], [5.85, 15.46, 20.05], [-0.0, 10.3, 20.05], [1.55, 7.74, 20.03], [4.77, 2.6, 20.05], [4.37, 12.88, 20.05], [5.86, 10.31, 20.04], [7.5, 7.76, 20.02], [2.92, 10.3, 20.05], [4.52, 7.74, 20.02], [3.21, 5.19, 20.02], [-0.44, 14.19, 22.39], [3.23, 3.9, 22.43], [2.43, 6.52, 22.39], [1.53, 9.12, 22.4], [0.56, 11.66, 22.37], [5.93, 3.9, 22.41], [5.13, 6.5, 22.4], [4.26, 9.12, 22.4], [3.32, 11.68, 22.38], [2.31, 14.2, 22.38], [7.82, 6.48, 22.42], [6.98, 9.1, 22.39], [6.07, 11.69, 22.39], [5.07, 14.22, 22.37], [4.39, 12.91, 12.79], [6.0, 10.3, 12.76], [1.4, 12.9, 12.72], [3.0, 10.31, 12.66], [4.66, 7.75, 12.74], [6.18, 5.18, 12.73], [0.04, 10.31, 12.75], [1.7, 7.75, 12.75], [3.27, 5.17, 12.72], [4.7, 2.59, 12.72], [0.34, 5.18, 12.73], [1.8, 2.6, 12.72], [5.79, 15.47, 12.74], [2.94, 12.03, 13.87], [4.52, 9.48, 13.9], [0.01, 12.03, 13.93], [1.58, 9.47, 13.9], [3.18, 6.91, 13.91], [4.7, 4.32, 13.92], [5.9, 12.03, 13.94], [0.22, 6.9, 13.91], [1.77, 4.33, 13.92], [3.25, 1.74, 13.93], [6.12, 6.91, 13.91], [7.61, 4.32, 13.93], [4.36, 14.61, 13.94], [2.91, 13.74, 15.12], [4.45, 11.18, 15.12], [-0.02, 13.75, 15.13], [1.53, 11.18, 15.11], [3.09, 8.62, 15.13], [4.64, 6.05, 15.13], [5.85, 13.74, 15.14], [0.13, 8.61, 15.14], [1.7, 6.05, 15.13], [3.22, 3.46, 15.13], [6.03, 8.62, 15.13], [7.57, 6.04, 15.13], [6.15, 3.46, 15.13], [1.48, 12.88, 16.39], [3.01, 10.32, 16.39], [5.83, 15.46, 16.4], [0.07, 10.31, 16.39], [1.63, 7.74, 16.39], [3.2, 5.17, 16.38], [4.41, 12.88, 16.39], [5.95, 10.32, 16.39], [7.53, 7.75, 16.38], [1.79, 2.6, 16.39], [4.58, 7.74, 16.38], [6.13, 5.17, 16.38], [4.72, 2.6, 16.39], [1.47, 14.6, 17.65], [2.98, 12.02, 17.65], [7.63, 4.32, 17.66], [0.05, 12.02, 17.65], [1.56, 9.44, 17.64], [3.12, 6.88, 17.64], [4.4, 14.6, 17.66], [5.9, 12.01, 17.65], [7.45, 9.44, 17.64], [1.75, 4.31, 17.65], [4.5, 9.44, 17.64], [6.07, 6.88, 17.64], [4.69, 4.32, 17.65], [4.6, 14.11, 1.48], [0.95, 1.24, 1.5], [0.06, 3.82, 1.53], [6.45, 8.96, 1.5], [5.52, 11.54, 1.47], [1.87, 14.1, 1.49], [2.78, 3.82, 1.52], [1.9, 6.39, 1.51], [0.98, 8.97, 1.48], [0.05, 11.54, 1.47], [5.5, 3.82, 1.51], [4.61, 6.39, 1.52], [3.71, 8.97, 1.48], [2.79, 11.54, 1.47], [3.7, 12.82, 3.71], [5.51, 15.39, 3.72], [6.43, 5.1, 3.73], [5.51, 7.68, 3.72], [4.61, 10.25, 3.71], [0.96, 12.82, 3.71], [1.88, 2.53, 3.73], [0.97, 5.1, 3.73], [0.06, 7.68, 3.71], [-0.85, 10.25, 3.71], [4.61, 2.53, 3.73], [3.7, 5.1, 3.74], [2.78, 7.68, 3.72], [1.88, 10.25, 3.71], [2.78, 11.53, 5.94], [4.6, 14.1, 5.95], [5.52, 3.81, 5.97], [4.61, 6.38, 5.96], [3.7, 8.96, 5.95], [0.06, 11.53, 5.96], [0.98, 1.23, 5.98], [0.06, 3.81, 5.96], [6.43, 8.96, 5.95], [5.52, 11.53, 5.92], [1.88, 14.1, 5.95], [2.79, 3.81, 5.97], [1.88, 6.39, 5.96], [0.97, 8.97, 5.95], [1.89, 10.24, 8.18], [3.74, 12.83, 8.15], [4.63, 2.52, 8.2], [3.69, 5.09, 8.2], [2.75, 7.66, 8.16], [-0.83, 10.26, 8.15], [5.55, 15.4, 8.19], [6.43, 5.09, 8.2], [5.5, 7.66, 8.18], [4.57, 10.24, 8.12], [1.03, 12.8, 8.2], [1.89, 2.52, 8.2], [0.96, 5.08, 8.19], [0.02, 7.67, 8.16], [0.92, 8.95, 10.38], [2.0, 14.08, 10.38], [2.78, 3.79, 10.41], [1.79, 6.34, 10.38], [4.71, 14.17, 10.4], [5.55, 3.81, 10.42], [4.53, 6.35, 10.39], [3.61, 8.9, 10.39], [0.19, 11.56, 10.37], [1.05, 1.25, 10.41], [7.29, 6.36, 10.4], [6.35, 8.91, 10.37], [5.3, 11.54, 10.37]], "top_of_the_easiest_route_A": [[0.02, 13.75, 18.85], [1.5, 11.16, 18.86], [6.19, 3.46, 18.85], [5.85, 13.73, 18.86], [7.36, 11.15, 18.87], [1.68, 6.02, 18.86], [2.94, 13.74, 18.85], [4.42, 11.15, 18.86], [5.99, 8.58, 18.86], [7.6, 6.03, 18.85], [3.03, 8.58, 18.87], [4.64, 6.02, 18.85], [3.26, 3.46, 18.85], [1.85, 2.61, 20.04], [1.47, 12.88, 20.05], [6.18, 5.19, 20.03], [5.85, 15.46, 20.05], [-0.0, 10.3, 20.05], [1.55, 7.74, 20.03], [4.77, 2.6, 20.05], [4.37, 12.88, 20.05], [5.86, 10.31, 20.04], [7.5, 7.76, 20.02], [2.92, 10.3, 20.05], [4.52, 7.74, 20.02], [3.21, 5.19, 20.02], [-0.44, 14.19, 22.39], [3.23, 3.9, 22.43], [2.43, 6.52, 22.39], [1.53, 9.12, 22.4], [0.56, 11.66, 22.37], [5.93, 3.9, 22.41], [5.13, 6.5, 22.4], [4.26, 9.12, 22.4], [3.32, 11.68, 22.38], [2.31, 14.2, 22.38], [7.82, 6.48, 22.42], [6.98, 9.1, 22.39], [6.07, 11.69, 22.39], [5.07, 14.22, 22.37], [4.37, 12.88, 12.74], [6.03, 10.32, 12.75], [1.44, 12.87, 12.74], [3.06, 10.28, 12.77], [4.68, 7.75, 12.72], [6.18, 5.17, 12.72], [0.07, 10.29, 12.77], [1.72, 7.74, 12.75], [3.28, 5.18, 12.72], [4.71, 2.59, 12.72], [0.35, 5.18, 12.72], [1.81, 2.6, 12.72], [5.79, 15.46, 12.73], [2.96, 12.02, 13.93], [4.56, 9.47, 13.92], [0.02, 12.02, 13.93], [1.59, 9.46, 13.93], [3.19, 6.9, 13.91], [4.7, 4.32, 13.91], [5.91, 12.03, 13.93], [0.24, 6.9, 13.91], [1.78, 4.33, 13.91], [3.26, 1.74, 13.92], [6.13, 6.9, 13.9], [7.62, 4.32, 13.92], [4.36, 14.6, 13.93], [2.92, 13.74, 15.12], [4.47, 11.18, 15.14], [-0.01, 13.74, 15.12], [1.53, 11.17, 15.14], [3.1, 8.61, 15.14], [4.64, 6.04, 15.12], [5.86, 13.74, 15.13], [0.15, 8.6, 15.14], [1.71, 6.04, 15.13], [3.23, 3.46, 15.12], [6.04, 8.61, 15.13], [7.58, 6.04, 15.12], [6.15, 3.46, 15.12], [1.48, 12.89, 16.39], [3.02, 10.31, 16.4], [5.83, 15.46, 16.39], [0.07, 10.31, 16.4], [1.64, 7.74, 16.39], [3.2, 5.17, 16.38], [4.41, 12.89, 16.4], [5.96, 10.31, 16.39], [7.54, 7.74, 16.38], [1.8, 2.6, 16.38], [4.59, 7.74, 16.38], [6.14, 5.17, 16.38], [4.72, 2.6, 16.39], [1.47, 14.6, 17.65], [2.98, 12.02, 17.65], [7.63, 4.32, 17.65], [0.05, 12.02, 17.65], [1.57, 9.44, 17.65], [3.12, 6.87, 17.64], [4.4, 14.6, 17.65], [5.91, 12.01, 17.65], [7.45, 9.44, 17.64], [1.75, 4.31, 17.65], [4.51, 9.44, 17.64], [6.08, 6.88, 17.64], [4.69, 4.31, 17.65], [4.59, 14.11, 1.48], [0.94, 1.25, 1.5], [0.05, 3.82, 1.53], [6.44, 8.96, 1.49], [5.52, 11.54, 1.47], [1.86, 14.11, 1.48], [2.76, 3.82, 1.52], [1.89, 6.39, 1.51], [0.97, 8.97, 1.47], [0.04, 11.54, 1.47], [5.49, 3.82, 1.52], [4.6, 6.39, 1.53], [3.71, 8.97, 1.48], [2.78, 11.55, 1.46], [3.68, 12.83, 3.68], [5.49, 15.39, 3.73], [6.41, 5.1, 3.74], [5.5, 7.68, 3.73], [4.6, 10.24, 3.69], [0.94, 12.83, 3.7], [1.87, 2.52, 3.74], [0.95, 5.11, 3.74], [0.06, 7.67, 3.7], [-0.86, 10.26, 3.69], [4.59, 2.53, 3.73], [3.68, 5.11, 3.75], [2.78, 7.68, 3.73], [1.86, 10.25, 3.69], [2.73, 11.53, 5.86], [4.59, 14.08, 5.97], [5.5, 3.81, 5.98], [4.58, 6.4, 5.97], [3.67, 9.0, 5.96], [0.04, 11.55, 5.92], [0.95, 1.24, 5.97], [0.04, 3.82, 5.97], [6.38, 8.98, 5.98], [5.53, 11.55, 5.86], [1.89, 14.09, 5.98], [2.76, 3.82, 5.97], [1.85, 6.39, 5.97], [0.95, 8.96, 5.91], [1.78, 10.23, 8.13], [4.6, 2.53, 8.18], [3.66, 5.08, 8.2], [2.74, 7.71, 8.16], [-0.79, 10.28, 8.13], [5.49, 15.36, 8.18], [6.4, 5.11, 8.2], [5.46, 7.68, 8.18], [1.01, 12.81, 8.17], [1.86, 2.51, 8.2], [0.92, 5.11, 8.19], [-0.03, 7.69, 8.15], [0.9, 8.94, 10.41], [2.71, 11.58, 10.43], [1.95, 14.12, 10.37], [2.74, 3.8, 10.4], [1.78, 6.36, 10.38], [5.46, 11.51, 10.45], [4.66, 14.1, 10.34], [5.52, 3.81, 10.4], [4.5, 6.36, 10.38], [3.58, 8.97, 10.36], [0.06, 11.58, 10.38], [0.99, 1.26, 10.4], [7.26, 6.37, 10.4], [6.29, 8.94, 10.34], [4.15, 11.52, 8.17]]}, "run_times": ["search for forms and paths on the learned potential PET-MAD, 23 runs (127 to 175 atoms): 3 to 3,672 s each on 8 vCPUs (AMD EPYC, Intel Xeon).", "search for forms and paths on the learned potential PET-MAD, 2 runs (174 to 176 atoms): 3,319 to 9,434 s each on 16 vCPUs (AMD EPYC).", "r²SCAN relaxations of forms, paths and saddles in the DFT code, 68 runs (174 to 175 atoms): 240 to 2,492 s each on 16 vCPUs (AMD EPYC, AMD EPYC 9755, Intel Xeon, Intel Xeon 6975P-C, Intel Xeon Platinum 8488C).", "r²SCAN single point, with a search for lower electronic states, in the DFT code, 18 runs (127 to 175 atoms): 36 to 85 s each on one H100.", "PBEsol stresses of the perfect crystal, for its lattice, in the DFT code (1 atoms): 5 s on 16 vCPUs (AMD EPYC).", "PBEsol single point, with a search for lower electronic states, in the DFT code, 9 runs (127 to 175 atoms): 28 to 39 s each on one H100.", "RPBE stresses of the perfect crystal, for its lattice, in the DFT code (1 atoms): 4 s on 16 vCPUs (AMD EPYC).", "RPBE single point, with a search for lower electronic states, in the DFT code, 9 runs (127 to 175 atoms): 19 to 35 s each on one H100.", "r²SCAN single point, with a search for lower electronic states, in the DFT code (175 atoms): 56 s on one H200.", "PBEsol single point, with a search for lower electronic states, in the DFT code (175 atoms): 27 s on one H200.", "RPBE single point, with a search for lower electronic states, in the DFT code (175 atoms): 27 s on one H200.", "r²SCAN relaxations of forms, paths and saddles in the DFT code, 10 runs (127 to 128 atoms): 258 to 1,471 s each on 8 vCPUs (AMD EPYC, AMD EPYC 9755, Intel Xeon).", "r²SCAN single point, with a search for lower electronic states, in the DFT code (128 atoms): 387 s on 16 vCPUs (AMD EPYC).", "PBEsol single point, with a search for lower electronic states, in the DFT code (128 atoms): 217 s on 16 vCPUs (AMD EPYC).", "RPBE single point, with a search for lower electronic states, in the DFT code (128 atoms): 160 s on 16 vCPUs (AMD EPYC)."]}